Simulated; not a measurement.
{"title": "Si dissolved in IrAl", "series": ["Guests in IrAl, on the Al site", "Guests in IrAl, on the Ir site", "Si in intermetallic compounds, on a host atom's site"], "method": "Plane-wave PAW DFT in our DFT code, in a neutral periodic cell of the ideal crystal, of fixed size, at 0 K, with no zero-point energy or spin–orbit coupling. The learned potential PET-OMat-S 1.0 proposed starting structures, and gives none of the values. r²SCAN relaxed them with quicker settings: a 2×2×2 k-mesh, a smearing of 0.2 eV, coarser grids, larger cores for a host's late metals, and plane waves that fade out around 390 eV. r²SCAN's energies are single points at those structures, on a 5×5×5 mesh (interpolated from a coarser one) with that cutoff at 570 eV and a search for lower electronic and magnetic states, and are extrapolated from a smearing of 0.1 eV to none. PBEsol, RPBE and optB86b-vdW gave single points on the coarse mesh, with spin only where r²SCAN has moments and with those structures stretched to each one's own lattice, and take r²SCAN's correction for the mesh.", "definitions": "A solution energy is that of putting one guest atom in the crystal, and is positive where that costs energy. The guest comes from diamond-cubic Si. A removed host atom joins its own pure element (face-centred cubic Ir; face-centred cubic Al), so energies for different sites aren't for one equilibrium. A relaxation volume is by how much the defect would swell a free crystal, from the cell's pressure. The strain energy is roughly what that swelling would take off the solution energy, and hasn't been taken off.", "known_errors": "These solution energies haven't been checked against measurements. In tests, a final mesh 1.6 times as dense moved 9 solution energies by 0.03 eV on average (0.9% of their size, and 0.06 eV at most). Cells of twice the size moved 15 solution energies by 0.05 eV on average (1.4% of their size, and 0.19 eV at most). VASP in our DFT code's place moved 9 solution energies by 0.01 eV on average (0.3% of their size, and 0.03 eV at most).", "host": {"name": "IrAl", "structure": "CsCl type", "space_group": "Pm-3m (221)", "r²SCAN lattice constants, Å": [2.994, 2.994, 2.994], "r²SCAN bulk modulus, GPa": 250, "supercell": "108 sites, at least 12.7 Å from their images", "formation energy, eV per atom": {"r²SCAN": -1.04, "PBEsol": -0.93, "RPBE": -0.92, "optB86b-vdW": -0.93}, "r²SCAN mean Bader charges, e": {"Ir": -2.33, "Al": 2.33}}, "sites": {"on the Ir site": {"solution energy, eV": {"against pure Ir": {"r²SCAN": 3.52, "PBEsol": 2.91, "RPBE": 2.98, "optB86b-vdW": 3.07}}, "agreement": "r²SCAN, PBEsol, RPBE and optB86b-vdW put it from 2.91 to 3.52 eV, a spread of 17% of r²SCAN's value.", "in r²SCAN": {"guest's nearest atoms' distances, Å": {"Al": [2.61, 2.61, 2.61, 2.61, 2.61, 2.61, 2.62, 2.62], "Ir": [2.97, 2.97, 2.99, 2.99, 2.99, 3.0]}, "guest's Bader charge, e": -0.91, "guest's Bader volume, Å³": 17.3, "guest's moment, μB": 0.0, "relaxation volume, Å³": 2.7, "those distances in the perfect crystal, Å": {"Al": [2.59, 2.59, 2.59, 2.59, 2.59, 2.59, 2.59, 2.59], "Ir": [2.99, 2.99, 2.99, 2.99, 2.99, 2.99]}, "guest's distance from the site, Å": 0.01, "largest move of a host atom, Å": 0.02, "strain energy of the fixed cell, eV": 0.0, "atoms around the guest (x y z from it, Å)": "Al -1.50 -1.50 1.51; Al -1.50 -1.50 -1.51; Al 1.52 -1.50 -1.51; Al 1.52 -1.50 1.51; Al -1.50 1.52 -1.51; Al -1.50 1.52 1.51; Al 1.51 1.52 1.50; Al 1.51 1.52 -1.50; Ir 0.01 -2.97 0.00; Ir -2.97 0.01 0.00; Ir 2.99 0.01 0.00; Ir 0.01 0.01 -2.99; Ir 0.00 0.01 2.99; Ir 0.01 3.00 0.00"}}, "on the Al site": {"solution energy, eV": {"against pure Al": {"r²SCAN": 1.64, "PBEsol": 1.23, "RPBE": 1.41, "optB86b-vdW": 1.48}}, "agreement": "r²SCAN, PBEsol, RPBE and optB86b-vdW put it from 1.23 to 1.64 eV, a spread of 25% of r²SCAN's value.", "in r²SCAN": {"guest's nearest atoms' distances, Å": {"Ir": [2.55, 2.55, 2.55, 2.55, 2.55, 2.55, 2.55, 2.55], "Al": [3.02, 3.02, 3.02, 3.02, 3.02, 3.02]}, "guest's Bader charge, e": 1.26, "guest's Bader volume, Å³": 8.5, "guest's moment, μB": 0.0, "relaxation volume, Å³": -0.6, "those distances in the perfect crystal, Å": {"Ir": [2.59, 2.59, 2.59, 2.59, 2.59, 2.59, 2.59, 2.59], "Al": [2.99, 2.99, 2.99, 2.99, 2.99, 2.99]}, "guest's distance from the site, Å": 0.0, "largest move of a host atom, Å": 0.05, "strain energy of the fixed cell, eV": 0.0, "atoms around the guest (x y z from it, Å)": "Ir -1.47 1.47 1.47; Ir -1.47 -1.47 -1.47; Ir 1.47 -1.47 1.47; Ir 1.47 1.47 -1.47; Ir -1.47 -1.47 1.47; Ir -1.47 1.47 -1.47; Ir 1.47 -1.47 -1.47; Ir 1.47 1.47 1.47; Al -3.02 0.00 0.00; Al 0.00 -3.02 0.00; Al 0.00 0.00 3.02; Al 3.02 0.00 0.00; Al 0.00 0.00 -3.02; Al 0.00 3.02 0.00"}}}, "notes_on_the_results": {"doubts": ["In r²SCAN this ideal crystal would gain by forming vacancies at any chemical potentials, so a real one probably differs from it, and nothing is given for an equilibrium."]}, "run_times": ["r²SCAN relaxation of the perfect supercell, in our DFT code (108 atoms): 48 s on 16 vCPUs (AMD EPYC).", "r²SCAN single points at the full cutoff, on the fine mesh with a search for lower electronic states, and on the coarse mesh, in our DFT code, 3 runs (108 atoms): 35 to 39 s each on one H100.", "single points in PBEsol, RPBE, optB86b-vdW, in our DFT code, 3 runs (108 atoms): 11 to 15 s each on one H100.", "relaxations of a reference crystal or molecule in each functional, in our DFT code, 8 runs (1 to 8 atoms): 6 to 31 s each on 8 vCPUs (AMD EPYC).", "a search for single sites' forms with the learned potential PET-OMat-S 1.0, which only proposes structures, 2 runs (108 atoms): 51 to 66 s each on 4 vCPUs (AMD EPYC, Intel Xeon).", "r²SCAN relaxations of one site, in our DFT code, 2 runs (108 atoms): 45 to 50 s each on 8 vCPUs (AMD EPYC 9755)."]}